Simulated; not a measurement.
{"material": "Fm-3m Al(110) on Pn-3m Ag₂O(110)", "family": "metals on semiconductors and insulators", "design": {"substrate": "Ag2O", "film": "Al", "fit": 1}, "method": "One abrupt interface between two stoichiometric slabs in vacuum, at 0 K, with the film strained to the substrate. Indices are on the axes of each space group's standard setting. Each crystal was relaxed beforehand in r²SCAN+rVV10 in VASP. The learned potential PET-MAD ranked its faces and endings, and with D3 chose the arrangement, and but for magnetic metals and some other magnets set the film's thinning and inner displacements and each slab's far face, which DFT holds as they are. r²SCAN+rVV10 in our DFT code (PAW, 480 eV, dipole correction) relaxed up to 6 Å on each side of the interface, and the same atoms of each slab alone, for up to three pairs of endings. The values are those of the pair with the highest work of separation less the cost of its two cuts, which is the potential's less what the bare slabs gain in DFT. Band edges are those of the unstrained bulk crystals in HSE06, plus any spin–orbit shift from r²SCAN in VASP, lined up by the atoms' potentials in each slab's middle, and followed to the interface along any field there.", "check_against_measurements": {"summary": "The barriers were compared with published measurements on 249 pairs, whatever face was measured and with a pair's two barriers related by its measured gap, and were 0.45 eV off for electrons and 0.53 for holes (root mean square), with the largest misses on wide gaps. Their differences between two substrates under one metal beat predicting none, though for electrons only narrowly without the gaps of over 5 eV, but those between two metals on one substrate didn't: they were 0.44 eV off against 0.38, though 70% of those measured at 0.2 eV or more had the right sign. The works were compared with those of 62 pairs, mostly from liquid drops on ceramics or glass and then raised by 28% (the median by which the solid metals' calculated surface energies exceed their liquids' measured surface tensions), and were 0.76 J/m² too high on average, most of all on nitrides, SiC and diamond, and their differences were worse than predicting none (1.04 against 0.54 J/m²). The dipole is unchecked. Where two metals' barriers were calculated to differ by 0.65 eV or more, the measured difference was typically a third of that, so a ranking of metals is the calculation's, and may not hold in real contacts. The 25 electron barriers that were calculated at 0.6 eV or less, with 1.5 eV or more for holes, were 0.5 eV too low on average. About a fifth of the library was added after this comparison: most of its magnets, ordered alloys and semimetals, every crystal of over 24 atoms, and those with Pr, Nd or a noble gas. Eleven electron barriers with those metals, seven of them Cr's, were then 0.77 eV off, or 0.43 without Cr on BN, which was 2.2 eV too low. Three more were stopped unfinished.", "properties": {"electron barrier": {"bar": "missed, with an error in a change of substrate of 0.63 eV, against a bar of 0.40 and 1.31 for predicting no change", "least_change_taken_as_resolved": "0.65 eV"}, "hole barrier": {"bar": "missed, with an error in a change of substrate of 0.80 eV, against a bar of 0.40 and 1.71 for predicting no change", "least_change_taken_as_resolved": "0.8 eV"}}, "failed": {"a barrier's change between two metals on one substrate": "an error of 0.44 eV, against a bar of 0.40 and 0.38 for predicting no change", "work of separation": "an error in a change of 1.04 J/m², against a bar of 0.45 and 0.54 for predicting no change"}}, "known_limit": "Against measurements of liquid metals on crystals with a gap, this method's works of separation did worse than predicting no change. They are those of ideal, clean faces, and can be many times the measured ones, above all on diamond, SiC and nitrides.", "warnings": ["Nothing tests how far the two crystals would react in time, or whether this interface could be grown. Other faces, endings or oxygen contents can give very different values."], "caution": "Some of these results are doubtful; see the notes after them.", "substrate": {"formula": "Ag2O", "space_group": "Pn-3m", "lattice_lengths_A": [4.729, 4.729, 4.729], "face": "(110)", "cells_in_the_ending": 1, "outer_planes_before_relaxing": "Ag, Ag₂O₂ at 1.7 Å (the cut goes through a plane of Ag₂, and leaves it partly filled, with Ag)", "on_the_relaxed_bare_face": "each element's outermost atom lies at a depth of 0.0 Å for Ag and 0.6 Å for O", "hse06_gap_eV": 1.03, "r2scan_rvv10_gap_without_spin_orbit_coupling_eV": 0.24, "spin_orbit_coupling_included": true, "bare_ionisation_energy_eV": 4.98, "bare_electron_affinity_eV": 3.95}, "film": {"formula": "Al", "space_group": "Fm-3m", "lattice_lengths_A": [3.978, 3.978, 3.978], "face": "(110)", "cells_in_the_ending": 1, "outer_planes_before_relaxing": "Al, Al at 1.4 Å, Al at 2.8 Å", "note": "The lattice lengths are the unstrained crystal's, and the bare levels the strained film's.", "bare_work_function_eV": 3.97}, "fit": "3 cells of Al(110) on 1 of Ag₂O(110), with [1-1-2] along [001], in 31.6 Å² and 69 atoms; the film is strained by −2.9% and −2.9% in the plane and +3.2% along its normal", "values": {"electron_barrier_eV": -0.06, "hole_barrier_eV": 1.1, "work_of_separation_J_per_m2": 5.33, "shortest_distance_across_A": 1.8, "interface_dipole_eV": 0.08}, "standard_errors": {"electron_barrier_eV": 0.2, "hole_barrier_eV": 0.2, "interface_dipole_eV": 0.2}, "definitions": {"electron_barrier_eV": "The substrate's conduction edge less the Fermi level.", "hole_barrier_eV": "The Fermi level less the substrate's valence edge.", "work_of_separation_J_per_m2": "The energy to part the interface into two relaxed slabs, with the film still strained.", "shortest_distance_across_A": "The shortest distance between an atom of the substrate and one of the film.", "interface_dipole_eV": "How far joining raises the film's levels against the substrate's, from where a common vacuum level puts them.", "standard_errors": "Rough allowances for tied endings, a field in a slab, charge in r²SCAN's bands or a semimetal's gap on the k-mesh. They aren't statistical, and leave out the method's own error."}, "search": ["the learned potential PET-MAD, with D3's dispersion, relaxed 32 placings, and has a work of separation of 5.42 J/m² for this one", "Ag₂O ends, before relaxing and in one cell of its face, in Ag, Ag₂O₂ at 1.7 Å (the cut goes through a plane of Ag₂, and leaves it partly filled, with Ag)"], "other_endings": [], "bonding": "shortest distance across 1.80 Å (Al–O, the film's atom first); contacts within 1.17 times their covalent radii and 0.7 Å of both atoms' shortest: Al–O 19.0 per nm² at 1.80–1.88 Å", "structure": {"cell_A": [[4.729, 0.0, 0.0], [0.0, 6.687, 0.0], [0.0, 0.0, 48.0]], "symbols": "Ag Ag Ag O O Ag Ag Ag Ag O O Ag Ag Ag Ag O O Ag Ag Ag Ag O O Ag Ag Ag Ag O O Ag Ag Ag Ag O O Ag Ag Ag Ag O O Ag Al Al Al Al Al Al Al Al Al Al Al Al Al Al Al Al Al Al Al Al Al Al Al Al Al Al Al", "substrate_atoms": 42, "positions_from_the_learned_potential_A": [[2.15, 0.01, 6.87], [3.85, 1.83, 7.82], [3.86, 4.88, 7.8], [0.09, 0.02, 7.54], [2.53, 3.36, 7.63], [1.35, 3.36, 9.29], [1.01, 0.01, 9.45], [3.59, 5.02, 11.0], [3.59, 1.69, 10.99], [0.09, 3.36, 10.93], [2.38, 0.01, 11.02], [1.18, 0.0, 12.67], [1.18, 3.34, 12.67], [3.55, 1.67, 14.34], [3.55, 5.02, 14.34], [0.0, 0.0, 14.34], [2.36, 3.34, 14.34], [1.18, 3.34, 16.01], [1.18, 0.0, 16.01], [3.55, 5.02, 17.69], [3.55, 1.67, 17.69], [0.0, 3.34, 17.69], [2.36, 0.0, 17.69], [1.18, 0.0, 19.36], [1.18, 3.34, 19.36], [3.55, 1.67, 21.03], [3.55, 5.02, 21.03], [0.0, 0.0, 21.03], [2.36, 3.34, 21.03], [1.18, 3.34, 22.7], [1.18, 0.0, 22.7], [3.45, 5.0, 24.14], [3.63, 1.58, 23.97], [0.04, 3.37, 24.4], [2.24, 0.03, 24.46], [1.18, 1.22, 26.1], [1.3, 4.34, 26.12], [3.58, 2.8, 26.47], [3.5, 6.36, 26.7], [4.49, 1.4, 29.54], [1.95, 3.1, 29.27], [1.04, 6.04, 28.27], [1.66, 5.0, 41.13], [4.03, 5.0, 39.73], [0.09, 2.77, 38.25], [4.03, 5.01, 36.82], [1.66, 5.01, 35.35], [4.03, 5.01, 33.93], [1.67, 5.01, 32.47], [4.12, 4.94, 31.04], [3.1, 4.31, 28.46], [3.24, 0.54, 41.13], [0.87, 0.54, 39.73], [1.66, 5.0, 38.25], [0.87, 0.55, 36.82], [3.24, 0.55, 35.35], [0.87, 0.54, 33.9], [3.2, 0.54, 32.43], [0.82, 0.59, 30.9], [3.14, 0.19, 29.51], [0.09, 2.77, 41.13], [2.45, 2.77, 39.73], [3.24, 0.55, 38.25], [2.45, 2.78, 36.82], [0.09, 2.78, 35.35], [2.44, 2.78, 33.95], [0.07, 2.75, 32.48], [2.39, 2.84, 31.03], [0.59, 2.44, 28.32]], "relaxed_positions_A": [[2.15, 0.01, 6.87], [3.85, 1.83, 7.82], [3.86, 4.88, 7.8], [0.09, 0.02, 7.54], [2.53, 3.36, 7.63], [1.35, 3.36, 9.29], [1.01, 0.01, 9.45], [3.59, 5.02, 11.0], [3.59, 1.69, 10.99], [0.09, 3.36, 10.93], [2.38, 0.01, 11.02], [1.18, 0.0, 12.67], [1.18, 3.34, 12.67], [3.55, 1.67, 14.34], [3.55, 5.02, 14.34], [0.0, 0.0, 14.34], [2.36, 3.34, 14.34], [1.18, 3.34, 16.01], [1.18, 0.0, 16.01], [3.55, 5.02, 17.69], [3.55, 1.67, 17.69], [0.0, 3.34, 17.69], [2.36, 0.0, 17.69], [1.18, 0.0, 19.36], [1.18, 3.34, 19.36], [3.55, 1.67, 21.03], [3.55, 5.02, 21.03], [0.0, 0.0, 21.03], [2.36, 3.34, 21.03], [1.18, 3.34, 22.7], [1.18, 0.0, 22.7], [3.43, 5.0, 24.14], [3.61, 1.59, 23.97], [0.02, 3.38, 24.38], [2.23, 0.02, 24.46], [1.13, 1.21, 26.12], [1.28, 4.27, 26.12], [3.5, 2.69, 26.51], [3.51, 6.33, 26.7], [4.56, 1.35, 29.53], [1.94, 3.13, 29.32], [1.09, 6.02, 28.23], [1.64, 5.03, 41.23], [4.0, 5.03, 39.83], [0.06, 2.81, 38.35], [4.0, 5.04, 36.92], [1.64, 5.04, 35.46], [4.01, 5.04, 34.0], [1.65, 5.06, 32.52], [4.11, 4.97, 31.11], [3.11, 4.28, 28.47], [3.21, 0.57, 41.23], [0.85, 0.57, 39.83], [1.64, 5.04, 38.35], [0.85, 0.58, 36.92], [3.22, 0.58, 35.46], [0.85, 0.58, 33.97], [3.19, 0.58, 32.45], [0.83, 0.6, 30.94], [3.19, 0.18, 29.5], [0.06, 2.8, 41.23], [2.43, 2.8, 39.83], [3.22, 0.58, 38.35], [2.43, 2.81, 36.92], [0.06, 2.81, 35.46], [2.42, 2.81, 34.0], [0.06, 2.78, 32.51], [2.36, 2.89, 31.07], [0.56, 2.51, 28.35]], "largest_force_eV_per_A": 0.015}, "notes_on_the_results": {"warnings": ["Ag₂O's bare levels, and so the dipole, are those of its partly filled plane, and may be far from a real surface's. So may the line-up, where the crystals hardly bond.", "The Fermi level has reached r²SCAN's own conduction band, whose carriers hold it back, so the barriers are less sure. The edges are read just behind the relaxed atoms.", "A negative barrier's size isn't reliable, since the edges were corrected after the charge had settled, and the k-mesh misses the band's extremum. It means that there is little or no barrier, and that the other is about the gap.", "The joined cell has rearranged, moving an atom of O in Ag₂O by 2.3 Å and an atom of Al in Al by 2.0 Å, and another search could end elsewhere.", "The crystals have begun to react or mix, and the values include that. These atoms have lost at least half of their shortest bonds to their own crystal, and are bonded to the other: 5 Ag of Ag₂O (from O to Al) and 2 O of Ag₂O (from Ag to Al).", "Alone, the slab of Ag₂O has rearranged, moving an atom of Ag by 1.3 Å. Its bare levels are that slab's, and the work is measured against it."]}, "run_times": ["structure search with the learned potential PET-MAD and D3 (69 atoms): 264 s on 16 vCPUs (AMD EPYC).", "r²SCAN+rVV10 potentials and edges of a bulk crystal in our DFT code (6 atoms): 4 s on 16 vCPUs (AMD EPYC).", "HSE06 band edges of a bulk crystal in our DFT code (6 atoms): 6 s on 16 vCPUs (AMD EPYC).", "r²SCAN+rVV10 relaxation of a slab in our DFT code, 3 runs (27 to 69 atoms): 24 to 194 s each on 16 vCPUs (AMD EPYC, Intel Xeon).", "r²SCAN+rVV10 single point of a slab in our DFT code, 3 runs (27 to 69 atoms): 21 to 457 s each on 16 vCPUs (AMD EPYC)."]}